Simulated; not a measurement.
{"reaction": "HfCl4 + cyclo[OSiH2OSiH2OSiH2] → Hf(OSiH2OSiH2OSiH2Cl)Cl3", "site": "cyclo[OSiH2OSiH2OSiH2] stands for a siloxane ring of three Si. The surface is silica.", "what": "Exchange, which opens the ring. It breaks Hf–Cl and Si–O, and makes Hf–O and Si–Cl.", "about": "In area-selective deposition, unwanted growth often starts at a few sites or flaws of the surface that should stay bare. This is one first reaction at such a site, of a precursor, a fragment of one, an inhibitor, a co-reactant or a by-product. The second reactant is a small molecule that stands for one site of a surface, and its other groups only cap the bonds that would go on into the solid. It's free in the gas, so it lacks the solid's stiffness, crowding and neighbouring sites, and a cap that bends round and binds can set a value or a trend. Each molecule is taken as a monomer, though some dimerise, as many of Al's do. The entropies and rates are those of two free molecules, so they don't give a chance of sticking to a surface. The reaction was listed by rule, so the same pair may react faster in another way, and its molecules may never have been made. A complex may be held by a cap, and needn't be the lowest. Formulas show which atoms were joined at the start, and no multiple bonds.", "method": {"program": "PySCF 2.15.1, in Gaussian basis sets with density fitting. Elements beyond Kr have scalar-relativistic core potentials, and lighter ones no relativity.", "search": "The learned potential OrbMol-v2 searched each molecule's shapes, conformers and spins. It sought the path from random guesses with the bonds half made, and by drawing the free molecules together, and followed each saddle down on both sides. Isomers of one complex are taken to interconvert freely.", "structures": "The lowest few forms of each molecule and the lowest path's saddles were relaxed in ωB97X-D3(BJ), in def2-TZVP with def2-SVP on C and H. So were that path's intermediates, and the reactants' complex and the deepest one where the potential binds them by over 34 kJ/mol, in one whole spin. That functional also gave the harmonic vibrations (by finite differences), the dipoles, the Mayer bond orders and the Hirshfeld charges, whose free atoms are spherical, spin-restricted Hartree–Fock ones.", "energies": "Single points on those structures in def2-TZVPD, with no counterpoise correction. ωB97M-V is the main method, and each molecule has the spin that is lowest in it. Open shells are unrestricted, and so is a singlet saddle, pair's complex or molecule with a partly filled d shell, where ωB97X-D3(BJ) finds that lower. Those states were tested for stability only in that functional, from which the others start. The d⁰ molecules of Cr, Ru and Os were tested too, unless a doubt says otherwise, but are taken as open shells only where all four functionals prefer that by 8 kJ/mol or more, since exact exchange favours it. Other singlet molecules are restricted and untested. r²SCAN has no exact exchange, and usually puts barriers too low. Spin–orbit coupling is left out, but for the levels of free O, OH and halogen atoms, which are from separate first-order PBE0 runs in our DFT code.", "thermal_terms": "Ideal gases at 1 bar, of rigid rotors with unscaled harmonic vibrations, each in one conformer. The entropy of modes under about 100 cm⁻¹ is damped by Grimme's formula. All the methods share these terms.", "rates": "Transition-state theory from the free reactants over each saddle, with Eckart's tunnelling. That is in series with their meeting, as hard spheres 5 Å across, and with the products' parting, by detailed balance with such a meeting (or for a single product, with its falling apart at kT/h). They're forward rates, in the limit of high pressure, with any complex in a steady state. An error of 10 kJ/mol changes one eightfold at 300 °C. The shared entropies' error can be tenfold too, and isn't in the spread."}, "known_errors": ["Against measurements on small molecules, ωB97M-V missed three of our five marks. Its reaction enthalpies are off by 7 kJ/mol on average (8%) in 27 cases with no transition metal, which passed, and by 20 (24%) in 14 with one, which missed. Its 16 rates of abstraction are off threefold on average, which passed. Its 12 other rates are off twentyfold, and their changes between like cases by 106%, which missed. The worst are its only two of transition metals: Ti(NMe2)4 with NH3 is ten million times too slow, for no known reason, and Fe(CO)4 with H2, which changes spin, 20,000 times too fast. Its 20 activation energies are off by 7 kJ/mol (42%), which missed. In that order CCSD(T), which lacks that Ti case, is off by 6%, 16%, elevenfold, eightfold and 21%. Four more cases have no calculated rate. Nearly all the rates are of silanes and germanes, and none is of Mo, W, Ru, Rh or Ir, nor of an exchange between centres, a silylation, an addition to an oxo or a transfer of O.", "In 47 random cases with a rate, most of them small, a separate search from other random starts gave one over ten times higher in 1 (2%), by 300,000 times, and over ten times lower in 2.", "DFT refines only the potential's lowest saddle for a stage, unless that fails. ", "No site's model was checked against a measurement on a surface. So a small difference between two sites may be chance."], "molecules": {"HfCl4": {"spin": "singlet", "reacting_bonds": ["Hf–Cl 2.31 Å, order 1.17"], "charges_e": ["Hf +0.66"], "dipole_D": 0.0, "symmetry_number": 12}, "cyclo[OSiH2OSiH2OSiH2]": {"spin": "singlet", "reacting_bonds": ["Si–O 1.64 Å, order 1.11"], "charges_e": ["Si +0.51"], "dipole_D": 0.0, "symmetry_number": 6}, "Hf(OSiH2OSiH2OSiH2Cl)Cl3": {"spin": "singlet", "reacting_bonds": ["Hf–O 1.92 Å, order 1.04", "Si–Cl 2.05 Å, order 1.16"], "charges_e": ["Hf +0.69", "Si +0.40"], "dipole_D": 4.02, "symmetry_number": 1}}, "the_parted_bond_in_the_product": "Hf–Cl 4.98 Å, order 0.00", "reaction_enthalpy_at_298_K_kJ_mol": {"ωB97M-V": -34.5, "PW6B95-D3(BJ)": -31.1, "PBE0-D3(BJ)": -29.8, "r²SCAN-D4": -24.9, "range": "9.6 kJ/mol, 32% of their mean size", "signs": "agree"}, "of_which_zero_point_kJ_mol": 2.9, "reaction_entropy_at_298_K_J_mol_K": -149.7, "ωB97M-V_reaction_free_energy_at_1_bar_kJ_mol": {"100 °C": 21.9, "200 °C": 37.5, "300 °C": 52.8, "400 °C": 68.0}, "paths": [{"whole_spin": "singlet", "tries": 128, "path": "The lowest found. A lower one may exist.", "stages": [{"saddle_between": "the reactants' complex and the product, by descents on the potential, whose saddle is like this one", "imaginary_mode_cm-1": "67i", "enthalpy_over_the_free_reactants_at_298_K_kJ_mol": {"ωB97M-V": 38.9, "PW6B95-D3(BJ)": 37.2, "PBE0-D3(BJ)": 38.3, "r²SCAN-D4": 44.4, "range": "7.2 kJ/mol, 18% of their mean size", "signs": "agree"}, "of_which_zero_point_kJ_mol": 2.8, "entropy_at_298_K_J_mol_K": -164.5, "parting": ["Hf–Cl 2.52 Å, order 0.57", "Si–O 1.96 Å, order 0.54"], "forming": ["Hf–O 2.10 Å, order 0.58", "Si–Cl 2.29 Å, order 0.69"], "charge_on_the_first_reactants_atoms_e": 0.07, "structure_Å": "Hf 0.00 0.00 0.00; Cl -0.33 0.60 2.22; Cl -2.18 0.09 -0.86; Cl 0.44 -2.28 -0.23; Cl 0.49 1.78 -1.71; O 3.15 2.77 0.18; Si 3.70 2.45 1.69; H 2.68 2.86 2.68; H 4.99 3.14 1.91; O 3.96 0.82 1.79; Si 3.14 -0.34 1.00; H 2.36 -1.17 1.95; H 4.05 -1.14 0.16; O 2.04 0.46 0.02; Si 2.71 1.90 -1.13; H 2.76 2.98 -2.15; H 3.63 0.88 -1.68"}], "lowest_complexes_found": [{"what": "the reactants' complex", "enthalpy_over_the_free_reactants_at_298_K_kJ_mol": {"ωB97M-V": -49.9, "PW6B95-D3(BJ)": -50.0, "PBE0-D3(BJ)": -45.1, "r²SCAN-D4": -39.9, "range": "10.1 kJ/mol, 22% of their mean size", "signs": "agree"}, "entropy_at_298_K_J_mol_K": -150.2, "parting": ["Hf–Cl 2.35 Å, order 1.04", "Si–O 1.70 Å, order 0.88"], "forming": ["Hf–O 2.34 Å, order 0.28", "Si–Cl 3.13 Å, order 0.09"], "charge_on_the_first_reactants_atoms_e": -0.09}]}], "rates": {"°C": [100, 200, 300, 400], "log10_rate_constant_cm3_per_molecule_and_s": {"ωB97M-V": [-20.5, -19.2, -18.3, -17.6], "PW6B95-D3(BJ)": [-20.3, -19.0, -18.1, -17.5], "PBE0-D3(BJ)": [-20.4, -19.1, -18.2, -17.6], "r²SCAN-D4": [-21.3, -19.8, -18.8, -18.0], "range": [1.0, 0.8, 0.7, 0.5]}, "ωB97M-V_log10_chance_per_collision": [-10.8, -9.6, -8.7, -8.1], "ωB97M-V_limited_at_300_°C_by": "a saddle", "ωB97M-V_tunnelling_factor_at_the_highest_saddle": [1.0, 1.0, 1.0, 1.0]}, "doubts": ["Some of these results are doubtful; see the notes after them."], "notes_on_the_results": {"doubts": ["In the product the new group has bent back and binds the metal again (Hf–O 2.39 Å, order 0.23), which lowers its enthalpy and entropy. A surface may not allow that, unless it's by a neighbouring group of the site itself."]}, "run_times": ["search over shapes, conformers and spins, with the learned potential OrbMol-v2, 3 runs (5 to 17 atoms): 17 to 98 s each on 4 vCPUs (AMD EPYC, Intel Xeon).", "ωB97X-D3(BJ) relaxations and vibrations, and single points in four functionals, in PySCF, 2 runs (5 to 12 atoms): 181 to 376 s each on 8 vCPUs (AMD EPYC).", "ωB97X-D3(BJ) relaxations and vibrations, and single points in four functionals, in PySCF (17 atoms): 3,958 s on 16 vCPUs (AMD EPYC).", "search for a reaction's path, with the learned potential OrbMol-v2, 2 runs (17 atoms): 386 to 475 s each on 16 vCPUs (AMD EPYC).", "ωB97X-D3(BJ) saddle search and vibrations, and single points in four functionals, in PySCF (17 atoms): 2,120 s on 16 vCPUs (AMD EPYC).", "ωB97X-D3(BJ) relaxation of a complex, its vibrations, and single points in four functionals, in PySCF (17 atoms): 2,768 s on 16 vCPUs (AMD EPYC)."]}